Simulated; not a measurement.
{"series": "Local modes of P_Ge–O_i in SiGe, ordered as zinc blende (the real alloy is random), by charge", "what_changes": "the charge", "about": "These values are gathered from the members' own records, and the series may have further members that aren't given here. A pair of members is compared in the methods that have both. The methods disagree on it if two put it in opposite orders, each by more than any stated margin, and it's otherwise too close to tell if one is within that margin. Signs are counted likewise. A percentage is null where the mean size is within the margin. Agreement between methods doesn't show that they're right.", "quantities": [{"quantity": "the harmonic wavenumber of the highest local vibrational mode of the defect's light atoms and their neighbours, in cm⁻¹", "methods_and_checks": ["Plane-wave PAW DFT in VASP, by finite displacements, in cells of 64 to 224 sites. Each method relaxes the defect itself, on one fixed lattice. A mode counts as local only outside the host's phonon bands, so a defect with none may still vibrate faster than one whose mode lies in a gap between them. Another method's value is for the mode that is highest in r²SCAN, though it may not be that method's own highest. It's r²SCAN's value times their ratio, which may be from a smaller cell or fewer k-points. A small v is a vacancy. For modes of heavier atoms, r²SCAN passed a check against 45 measured lines in semiconductors, with none in an oxide. It found no mode for one. Its harmonic values of the rest were 2.0% off on average and 9% at worst, and its changes between defects in one host were 8% off, with the right sign in 269 of the 270 that were over 3%. HSE06 was about 2% off, and PBEsol and RPBE 3 to 4% too low."], "members": [{"member": "-1", "note": "In r²SCAN it lies 74% above the host's phonon bands. The light atom with the largest share is O (80%), which is nearest to Si at 1.72 Å and Si at 1.72 Å.", "r²SCAN": 723.0, "HSE06": 728.0, "PBEsol": 680.0, "RPBE": 667.0}, {"member": "+1", "note": "In r²SCAN it lies 148% above the host's phonon bands. The light atom with the largest share is O (76%), which is nearest to Si at 1.60 Å and Ge at 1.80 Å.", "r²SCAN": 1031.0, "HSE06": 1048.0, "PBEsol": 978.0, "RPBE": 973.0}], "agreement": {"margin": 10.0, "all methods": {"on_each_member's_sign": {"agree": 2, "disagree": 0}, "on_each_pair's_order": {"agree": 1, "disagree": 0}}, "HSE06 against r²SCAN": {"on_each_member's_sign": {"agree": 2, "disagree": 0}, "on_each_pair's_order": {"agree": 1, "disagree": 0}, "mean_difference": 11.0, "mean_absolute_difference_as_percent_of_the_mean_size": 1.3, "mean_absolute_difference_in_changes_between_members_as_percent_of_their_mean_size": 3.9}, "PBEsol against r²SCAN": {"on_each_member's_sign": {"agree": 2, "disagree": 0}, "on_each_pair's_order": {"agree": 1, "disagree": 0}, "mean_difference": -48.0, "mean_absolute_difference_as_percent_of_the_mean_size": 5.5, "mean_absolute_difference_in_changes_between_members_as_percent_of_their_mean_size": 3.2}, "RPBE against r²SCAN": {"on_each_member's_sign": {"agree": 2, "disagree": 0}, "on_each_pair's_order": {"agree": 1, "disagree": 0}, "mean_difference": -57.0, "mean_absolute_difference_as_percent_of_the_mean_size": 6.5, "mean_absolute_difference_in_changes_between_members_as_percent_of_their_mean_size": 0.6}}}]}